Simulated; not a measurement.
{"series": "Adsorption of compounds of C on W(110), with half a layer of O in threefold hollows (2×1)", "what_changes": "the ligands", "about": "These values are gathered from the members' own records, and the series may have further members that aren't given here. A pair of members is compared in the methods that have both. The methods disagree on it if two put it in opposite orders, each by more than any stated margin, and it's otherwise too close to tell if one is within that margin. Signs are counted likewise. A percentage is null where the mean size is within the margin. Agreement between methods doesn't show that they're right.", "quantities": [{"quantity": "adsorption energy, in eV", "methods_and_checks": ["Plane-wave PAW DFT, with one adsorbate in a periodic slab's cell. A learned potential proposed the poses, r²SCAN+rVV10 relaxed the best, and the other functionals took its lowest structure, which they relaxed again on metals and left as it was elsewhere, so another form may be lower in them. Each value is for the lowest structure found in which the adsorbate stays whole, counted from the clean slab and the free adsorbate, and is negative for binding. A member that reacted in every start, or in effect in its lowest structure, is missing. Reactions weren't searched for and no barrier was calculated, so a member with no remark on a lower product may be only metastable too. Members can also differ in their cell, as each one's coverage shows, and unlike surfaces in their slab's thickness and in how fully they're ended."], "members": [{"member": "CH4", "note": "0.9 per nm²; no bond to the surface; its class is unchecked against measurements", "r²SCAN+rVV10": -0.2, "rev-vdW-DF2": -0.15, "vdW-DF2": -0.16}, {"member": "CHF3", "note": "0.9 per nm²; no bond to the surface; its class is unchecked against measurements", "r²SCAN+rVV10": -0.33, "rev-vdW-DF2": -0.24, "vdW-DF2": -0.27}, {"member": "CF4", "note": "0.9 per nm²; no bond to the surface; its class is unchecked against measurements", "r²SCAN+rVV10": -0.26, "rev-vdW-DF2": -0.17, "vdW-DF2": -0.2}], "agreement": {"margin": 0.05, "all methods": {"on_each_member's_sign": {"agree": 3, "disagree": 0}, "on_each_pair's_order": {"agree": 2, "disagree": 0, "too_close_to_tell": 1}}, "rev-vdW-DF2 against r²SCAN+rVV10": {"on_each_member's_sign": {"agree": 3, "disagree": 0}, "on_each_pair's_order": {"agree": 2, "disagree": 0, "too_close_to_tell": 1}, "mean_difference": 0.0767, "mean_absolute_difference_as_percent_of_the_mean_size": 29.1, "mean_absolute_difference_in_changes_between_members_as_percent_of_their_mean_size": 30.8}, "vdW-DF2 against r²SCAN+rVV10": {"on_each_member's_sign": {"agree": 3, "disagree": 0}, "on_each_pair's_order": {"agree": 2, "disagree": 0, "too_close_to_tell": 1}, "mean_difference": 0.0533, "mean_absolute_difference_as_percent_of_the_mean_size": 20.3, "mean_absolute_difference_in_changes_between_members_as_percent_of_their_mean_size": 15.4}}}]}